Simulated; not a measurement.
{"formula": "K2Ag2SnS4", "space_group": "P2/c", "property": "orbital make-up of the electronic states", "method": {"name": "r²SCAN+rVV10, with Löwdin's projections of the states", "program": "our DFT code", "known_error": "In our tests on 61 crystals, our DFT code and VASP agreed within 0.05 eV on a centre and 1 point on a share nine times in ten, but another choice of orbitals often changes a share by 10 to 60% of itself, and typically moves a centre by 0.1 eV, or by 0.3 for an early metal's d and 0.7 for a metal's p."}, "notes": ["Our DFT code projects the states on free atoms' orbitals, made orthogonal by Löwdin's method, and our own script averages over energy, so counts and shares are approximate.", "A shell's centre is the mean energy of the middle 80% of its filled states, over all its element's atoms, and its marks are the means around their 10% and 90% points. Its count includes its share of the bonds, so a formally empty shell has one too.", "Energies are from the valence-band top, and states are counted down to −12 eV, or −17 for K 3p, Sn 5s, Sn 5p and S 3p. A shell may have gaps between its marks, so its centre is a mean and needn't be a level. Weight in a distant band can pull a mark far out, and the centre too.", "The shares of the highest filled and the lowest empty state are means over any states that are degenerate with them. Those within 0.3 eV can differ, since a flatter band nearby can outweigh that state.", "These states are calculated without spin–orbit coupling, which would split Sn 5p.", "The remaining notes are on the crystal's structure and ground state.", "r²SCAN+rVV10 puts Cu's and Ag's filled d levels too high, so such a compound's gap is typically 0.6 to 1.1 eV too narrow, and can close."], "caution": "Some of these results are doubtful; see the notes after them.", "structure": {"cell": {"a": 7.304, "b": 5.682, "c": 11.642, "beta": 113.11}, "sites": [["K", "2a", 0, 0, 0], ["K", "2e", 0, 0.4718, 0.25], ["Ag", "4g", 0.5006, 0.2488, 0.0423], ["Sn", "2f", 0.5, 0.7494, 0.25], ["S", "4g", 0.2668, 0.037, 0.8104], ["S", "4g", 0.2677, 0.4674, 0.5756]], "relaxed_in": "r²SCAN+rVV10", "starting_structure": "a guess, made by putting other elements into another crystal's structure, and relaxing or resizing it with learned potentials"}, "values": {"filled_shells": {"K 3p": {"electrons_per_atom": 6.0, "centre_eV": -13.44, "lower_mark_eV": -13.6, "upper_mark_eV": -13.2}, "Ag 4d": {"electrons_per_atom": 9.8, "centre_eV": -2.99, "lower_mark_eV": -4.1, "upper_mark_eV": -1.1}, "Sn 5s": {"electrons_per_atom": 1.2, "centre_eV": -8.32, "lower_mark_eV": -13.3, "upper_mark_eV": -5.4}, "Sn 5p": {"electrons_per_atom": 2.0, "centre_eV": null, "lower_mark_eV": null, "upper_mark_eV": -2.0}, "S 3p": {"electrons_per_atom": 4.9, "centre_eV": -2.21, "lower_mark_eV": -4.6, "upper_mark_eV": -0.3}}, "shares_within_0.3_eV_of_the_valence_band_top_percent": {"S 3p": 72, "Ag 4d": 24, "Sn 5p": 1, "the rest": 3}, "shares_within_0.3_eV_of_the_conduction_band_bottom_percent": {"S 3p": 31, "Sn 5s": 17, "Ag 4d": 1, "the rest": 50}, "shares_of_the_highest_filled_state_percent": {"S 3p": 74, "Ag 4d": 23, "the rest": 2}, "shares_of_the_lowest_empty_state_percent": {"S 3p": 25, "Sn 5s": 15, "Ag 4d": 1, "the rest": 59}}, "ground_state": {"method": "r²SCAN+rVV10", "program": "our DFT code", "energy_above_hull_meV_per_atom": 0, "magnetic_order": "none"}, "notes_on_the_results": {"notes": ["Part of Sn 5p lies far down, among the s bands, which pull its lower mark down to −12.2 eV, and can pull its centre too, which comes out at −5.78 eV, so neither is given as a value.", "The highest energy at which K 3p holds most of the states is −13.29 eV, with no empty range between that and the next filled states.", "The rest of the states lies in shells that aren't named, such as most elements' outer s, or in no orbital, as between the atoms. At the conduction-band bottom it is so large that the named shells are a poor description. Most metals' empty p shells aren't projected on, so their neighbours' counts and shares take in part of that weight."]}, "run_times": {"this_property": ["Our DFT code, r²SCAN+rVV10 single point with density of states (18 atoms, 60 k-points, 480-point k-mesh for the density of states): 30 s on 16 vCPUs (AMD EPYC)."]}}